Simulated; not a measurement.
{"property": "ideal tensile strength", "host": "NbP", "host_structure": "NbAs-type", "load": "tension along [1 1 0]", "series": ["Ideal strengths of NbAs-type NbP", "The ideal strength of NbAs-type crystals in tension along [1 1 0]"], "definition": "The crystal is stretched along [1 1 0], which is z, with its atoms and the other five stresses relaxed. The x axis is along [0 0 1]. The ideal strength is the first peak of the true stress against the engineering strain, along a path that keeps the cell's periodicity and the symmetry that the load leaves. It is an upper bound for a crystal with no defects, and real ones usually fail far below it.", "method": "r²SCAN, PBEsol and RPBE each relaxed the crystal and followed its own path, in VASP 6.6.1 (a patched build), in a cell of 4 atoms with 3,087 k-points and Methfessel–Paxton smearing of 0.2 eV. All values are from plane waves to 600 eV and the PAW datasets Nb_sv_GW and P_h. Stresses were corrected for the basis's Pulay stress. An optimiser of ours relaxed whatever the load's symmetry leaves free, until what was left should change the stress by about 1% or 0.02 GPa, though a point, even the peak, can be some 6% high where the crystal is about to give way. The highest point was then nudged, within that symmetry, and relaxed again more tightly. A fall of under 2% or 0.12 GPa isn't counted as a peak. The peak is the highest calculated point, so its strain can be off by half a step, and its stress can be about 2% low. The runs had no spin, and at the highest stress a start from parallel moments found no lower state. r²SCAN's path was tested near its highest stress, and further back if it was unstable there. The test took the phonons by finite displacements (Phonopy), at the 8 wavevectors of a supercell of 32 atoms with 144 k-points, and long waves in every direction from the elastic constants under that stress. It misses instabilities at other wavevectors, and any that has healed by that strain. Wavevectors are in the conventional cell's reciprocal vectors. A long wave's stiffness isn't given where a phonon at Γ is imaginary. There is no spin–orbit coupling, zero-point motion or temperature.", "known_errors": "On the cases calculated so far, the main method missed its check against published measurements, most of them taken from abstracts or at second hand: the limit in tension should be at least the strength of the best whiskers, nanowires and sheets, and was 2.4 times that at the median of 31 axes. But it was over 10% below in 5, mostly fcc metals along [1 1 0], whose measurements are themselves doubtful. Over all, the order was right in 84% of the pairs whose measurements differ by over 30%. In a sample of cases, a finer k-mesh with less smearing moved most peaks by under 1%, but several metals' by up to 7%. Where a curve pauses, the mesh can also decide whether that pause counts as the first peak, and so change the value severalfold. Single points in a second code, our DFT code, on the same structures gave most peak stresses within 2%, and all over 1 GPa within 6%. A metal's first slope is less certain than its peak. ", "peak_stress_GPa": {"r2SCAN": 34.2, "PBEsol": 36.5, "RPBE": 31.6}, "agreement": "The methods span 4.9 GPa, or 14% of their mean size.", "strain_at_the_peak_percent": {"r2SCAN": 20.0, "PBEsol": 20.0, "RPBE": 20.0}, "how_the_path_ends": {"r2SCAN, PBEsol and RPBE": "The stress passes through a smooth peak."}, "earlier_instability": "In r²SCAN the path becomes unstable at very roughly 13.5% strain and 30.9 GPa, which is 90% of its highest stress, by a long elastic wave that runs along about (1, 0, 0) in x, y and z and moves the atoms along (0, 0, 1). The tests place it only between 30.0 and 32.4 GPa. Beyond that the crystal would leave this path. It may fail there, or turn into a less symmetric form that carries more, which wasn't followed.", "peak_stress_over_modulus_under_this_load_r2SCAN": 0.09, "unstrained_crystal": {"space_group": "I4_1md (109)", "conventional_cell_to_which_the_indices_refer": {"r2SCAN": {"a_ang": 3.34, "c_ang": 11.449}, "PBEsol": {"a_ang": 3.322, "c_ang": 11.289}, "RPBE": {"a_ang": 3.361, "c_ang": 11.487}}, "modulus_under_this_load_from_the_elastic_constants_r2SCAN_GPa": 380, "the_same_from_a_parabola_through_the_path's_first_three_points_r2SCAN_GPa": 380, "structure_r2SCAN": {"cell_ang": [[5.725, -2.362, 0.0], [5.725, 2.362, 0.0], [-5.725, 0.0, 2.362]], "atoms_ang": ["Nb -0.001 0.000 0.000", "Nb 2.862 -1.181 1.181", "P 4.775 0.000 0.000", "P 1.913 1.181 1.181"]}}, "path_r2SCAN": {"columns": ["strain_percent", "stress_GPa", "energy_meV_per_atom", "volume_change_percent", "strain_along_x_percent", "strain_along_y_percent", "the_Nb–P_bond_that_stretches_most_ang"], "rows": ["0.0 | -0.01 | 0.0 | 0.0 | 0.0 | 0.0 | 2.545", "1.0 | 3.68 | 1.9 | 0.6 | -0.4 | 0.0 | 2.564", "2.5 | 8.79 | 11.3 | 1.4 | -1.0 | -0.1 | 2.594", "5.0 | 16.1 | 42.2 | 2.9 | -1.8 | -0.2 | 2.645", "7.5 | 22.0 | 88.9 | 4.4 | -2.5 | -0.4 | 2.699", "10.0 | 26.6 | 147.8 | 6.0 | -3.1 | -0.6 | 2.754", "12.5 | 30.0 | 215.8 | 7.6 | -3.6 | -0.8 | 2.81", "15.0 | 32.4 | 290.2 | 9.2 | -4.0 | -1.0 | 2.867", "17.5 | 33.8 | 368.6 | 10.9 | -4.4 | -1.3 | 2.925", "20.0 | 34.2 | 448.6 | 12.4 | -4.6 | -1.8 | 2.985", "22.5 | 33.9 | 528.1 | 13.9 | -4.8 | -2.3 | 3.044", "25.0 | 32.9 | 605.4 | 15.3 | -4.9 | -3.0 | 3.106"]}, "tests_of_stability_r2SCAN": {"columns": ["strain_percent", "lowest_phonon", "stiffness_of_the_softest_long_wave_GPa"], "rows": ["10.0 | 2.85 THz at q = (0, 0, 1) | 68.7", "12.5 | 2.45 THz at q = (0, 0, 1) | 54.7", "15.0 | 0.97 THz at q = (0, 0, 1) | -88.3", "17.5 | 2.88i THz at Γ | –"]}, "path_PBEsol_strain_percent_and_stress_GPa": "0.0 0.0; 1.0 3.87; 2.5 9.27; 5.0 17.1; 7.5 23.5; 10.0 28.5; 12.5 32.2; 15.0 34.8; 17.5 36.1; 20.0 36.5; 22.5 36.1; 25.0 35.2", "path_RPBE_strain_percent_and_stress_GPa": "0.0 0.0; 1.0 3.46; 2.5 8.25; 5.0 15.2; 7.5 20.7; 10.0 25.0; 12.5 28.1; 15.0 30.2; 17.5 31.3; 20.0 31.6; 22.5 31.1; 25.0 30.1", "at_the_highest_stress_r2SCAN": {"space_group": "Fdd2 (43)", "stresses_xx_yy_zz_yz_xz_xy_GPa_tension_positive": [0.01, 0.03, 34.2, 0.0, 0.0, 0.0], "bonds_in_the_cell_with_their_lengths_unstrained_and_here_ang": ["4 Nb–P: 2.55 to 2.98", "4 Nb–P: 2.54 to 2.56", "4 Nb–P: 2.55 to 2.50"], "structure": {"cell_ang": [[5.46, -2.319, 0.0], [5.46, 2.319, 0.0], [-5.46, 0.0, 2.834]], "atoms_ang": ["Nb 0.015 0.000 0.000", "Nb 2.745 -1.160 1.417", "P 4.539 0.000 0.000", "P 1.809 1.160 1.417"]}}, "run_times": ["r²SCAN relaxation of the crystal, in VASP (4 atoms): 1,287 s on 16 vCPUs (AMD EPYC).", "r²SCAN relaxations along the path, in VASP, 3 runs (4 atoms): 1,266 to 1,539 s each on 16 vCPUs (AMD EPYC).", "r²SCAN single point at the peak, and a trial of moments, in VASP (4 atoms): 1,022 s on 16 vCPUs (AMD EPYC).", "r²SCAN phonons and stiffness of the unstrained crystal, in VASP (32 atoms): 7,506 s on 32 vCPUs (Intel Xeon).", "r²SCAN phonons and stiffness of the strained crystal, in VASP, 4 runs (32 atoms): 6,268 to 10,889 s each on 32 vCPUs (AMD EPYC, Intel Xeon).", "PBEsol relaxation of the crystal, in VASP (4 atoms): 212 s on 16 vCPUs (AMD EPYC).", "PBEsol relaxations along the path, in VASP, 2 runs (4 atoms): 362 to 1,307 s each on 16 vCPUs (AMD EPYC).", "RPBE relaxation of the crystal, in VASP (4 atoms): 180 s on 16 vCPUs (AMD EPYC).", "RPBE relaxations along the path, in VASP (4 atoms): 1,212 s on 16 vCPUs (AMD EPYC)."]}